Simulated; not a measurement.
{"series": "Paramagnetic pairs with an interstitial F in α-quartz SiO₂, at the charge 0", "what_changes": "its partner (a small v is a vacancy)", "about": "These values are gathered from the members' own records, and the series may have further members that aren't given here. A pair of members is compared in the methods that have both. The methods disagree on it if two put it in opposite orders, each by more than any stated margin, and it's otherwise too close to tell if one is within that margin. Signs are counted likewise. A percentage is null where the mean size is within the margin. Agreement between methods doesn't show that they're right.", "quantities": [{"quantity": "the principal hyperfine coupling of ¹⁷O, for the shell and along the axis where it's largest in HSE06, in MHz", "methods_and_checks": ["These are calculated by DFT in VASP, in HSE06, a dielectric-dependent PBE0, r²SCAN and PBEsol, all at HSE06's static structure, with no spin–orbit coupling. Even in the hybrids, a small isotropic part can be off by tens of per cent or more for that reason, as each record's tests on radicals show. Each cell has one k-point. For the same spin density a coupling goes as 1/S. Against measured couplings, HSE06's median error in size was 7% for nuclei other than transition-metal guests' own, which passed our check, and 39% for those, which missed it: d³ and d⁵ ions were too small, and the d⁷ and d⁸ ions of Co, Ni and Cu too large."], "members": [{"member": "C_O, S = 1/2", "HSE06": -13.6, "DD-PBE0": -13.3, "r²SCAN": -15.4, "PBEsol": -14.1}, {"member": "Ge_Si, S = 1/2", "HSE06": -283.0, "DD-PBE0": -314.0, "r²SCAN": -315.0, "PBEsol": -223.0}, {"member": "S_O, S = 1/2", "HSE06": -67.5, "DD-PBE0": -65.1, "r²SCAN": -76.2, "PBEsol": -73.3}, {"member": "Sn_Si, S = 1/2", "HSE06": -278.0, "DD-PBE0": -310.0, "r²SCAN": -309.0, "PBEsol": -218.0}, {"member": "Zr_Si, S = 1/2", "note": "a small coupling of Zr is rough", "HSE06": -281.0, "DD-PBE0": -312.0, "r²SCAN": -314.0, "PBEsol": -222.0}], "agreement": {"margin": 1.0, "all methods": {"on_each_member's_sign": {"agree": 5, "disagree": 0}, "on_each_pair's_order": {"agree": 9, "disagree": 0, "too_close_to_tell": 1}}, "DD-PBE0 against HSE06": {"on_each_member's_sign": {"agree": 5, "disagree": 0}, "on_each_pair's_order": {"agree": 10, "disagree": 0}, "mean_difference": -18.3, "mean_absolute_difference_as_percent_of_the_mean_size": 10.5, "mean_absolute_difference_in_changes_between_members_as_percent_of_their_mean_size": 13.3}, "r²SCAN against HSE06": {"on_each_member's_sign": {"agree": 5, "disagree": 0}, "on_each_pair's_order": {"agree": 9, "disagree": 0, "too_close_to_tell": 1}, "mean_difference": -21.3, "mean_absolute_difference_as_percent_of_the_mean_size": 11.5, "mean_absolute_difference_in_changes_between_members_as_percent_of_their_mean_size": 11.4}, "PBEsol against HSE06": {"on_each_member's_sign": {"agree": 5, "disagree": 0}, "on_each_pair's_order": {"agree": 9, "disagree": 0, "too_close_to_tell": 1}, "mean_difference": 34.5, "mean_absolute_difference_as_percent_of_the_mean_size": 20.1, "mean_absolute_difference_in_changes_between_members_as_percent_of_their_mean_size": 25.5}}}, {"quantity": "the principal hyperfine coupling of ²⁹Si, for the shell and along the axis where it's largest in HSE06, in MHz", "methods_and_checks": ["These are calculated by DFT in VASP, in HSE06, a dielectric-dependent PBE0, r²SCAN and PBEsol, all at HSE06's static structure, with no spin–orbit coupling. Even in the hybrids, a small isotropic part can be off by tens of per cent or more for that reason, as each record's tests on radicals show. Each cell has one k-point. For the same spin density a coupling goes as 1/S. Against measured couplings, HSE06's median error in size was 7% for nuclei other than transition-metal guests' own, which passed our check, and 39% for those, which missed it: d³ and d⁵ ions were too small, and the d⁷ and d⁸ ions of Co, Ni and Cu too large."], "members": [{"member": "C_O, S = 1/2", "HSE06": 52.2, "DD-PBE0": 58.0, "r²SCAN": 56.1, "PBEsol": 43.4}, {"member": "Ge_Si, S = 1/2", "HSE06": 27.0, "DD-PBE0": 30.5, "r²SCAN": 26.8, "PBEsol": 22.0}, {"member": "S_O, S = 1/2", "HSE06": 28.4, "DD-PBE0": 29.4, "r²SCAN": 31.2, "PBEsol": 26.6}, {"member": "Sn_Si, S = 1/2", "HSE06": 25.1, "DD-PBE0": 28.0, "r²SCAN": 25.9, "PBEsol": 22.3}, {"member": "Zr_Si, S = 1/2", "note": "a small coupling of Zr is rough", "HSE06": 21.9, "DD-PBE0": 24.4, "r²SCAN": 22.1, "PBEsol": 20.3}], "agreement": {"margin": 1.0, "all methods": {"on_each_member's_sign": {"agree": 5, "disagree": 0}, "on_each_pair's_order": {"agree": 8, "disagree": 1, "too_close_to_tell": 1}}, "DD-PBE0 against HSE06": {"on_each_member's_sign": {"agree": 5, "disagree": 0}, "on_each_pair's_order": {"agree": 9, "disagree": 1}, "mean_difference": 3.14, "mean_absolute_difference_as_percent_of_the_mean_size": 10.2, "mean_absolute_difference_in_changes_between_members_as_percent_of_their_mean_size": 16.6}, "r²SCAN against HSE06": {"on_each_member's_sign": {"agree": 5, "disagree": 0}, "on_each_pair's_order": {"agree": 9, "disagree": 0, "too_close_to_tell": 1}, "mean_difference": 1.5, "mean_absolute_difference_as_percent_of_the_mean_size": 5.1, "mean_absolute_difference_in_changes_between_members_as_percent_of_their_mean_size": 16.9}, "PBEsol against HSE06": {"on_each_member's_sign": {"agree": 5, "disagree": 0}, "on_each_pair's_order": {"agree": 9, "disagree": 0, "too_close_to_tell": 1}, "mean_difference": -4.0, "mean_absolute_difference_as_percent_of_the_mean_size": 12.9, "mean_absolute_difference_in_changes_between_members_as_percent_of_their_mean_size": 27.5}}}]}